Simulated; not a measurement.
{"property": "how strain changes a point defect's energies", "host": "polar orthorhombic HfO2", "formula": "HfO2", "defect": "C on a site of O paired with Sr on a site of Hf", "symbol": "C_O–Sr_Hf", "method": "Plane-wave PAW DFT, in a supercell of 144 sites with one k-point away from Γ, Gaussian smearing of 0.01 eV and no symmetry, at 0 K and without vibrations, dispersion or spin–orbit coupling. Each charge starts from its own lowest site, structure and spin, which a search of many sites, rebonded shapes and random moves had found in r²SCAN and HSE06, without strain and with an older build. HSE06 relaxed the atoms to 0.005 eV/Å without strain, and to 0.01 at each strain of the series. DD-r²SCAN and r²SCAN each moved the atoms again, without strain. Each method has its own lattice and elastic constants, and its cutoff's middle is 510 eV in HSE06, 570 eV in DD-r²SCAN and 570 eV in r²SCAN. DD-r²SCAN is a dielectric-dependent global hybrid on r²SCAN, whose 21.2% of exact exchange is the inverse of r²SCAN's optical permittivity. Each relaxed cell was searched for lower electronic states, with an open shell's net spin held. A strained one starts from the unstrained structure and magnetic order, so another form may come lower under strain. Dipoles come from the stress less the perfect supercell's, averaged over the defect's own symmetry. Charged formation energies have Kumagai and Oba's correction, with r²SCAN's static permittivity and its slope in the strain. Their dipoles take the band edge's own slope, in place of the program's estimated offset.", "known_error": "Against measurements, and as a share of their mean size, HSE06 missed the volumes of 12 dopants in Si, Ge, GaAs and diamond by 20% on average, the pressure shifts of 16 levels in Si, Ge, GaAs and InP by 19%, and the traceless dipoles of 6 defects in Si and diamond by 26%, with every clear sign right. Most of those levels' shifts are largely the band's own. No other host was checked, and so no oxide or nitride.", "definitions": "Strain and stress are positive in tension. The conventional cell's a lies along x and its b in the plane of x and y, and tensors are listed as xx, yy, zz, yz, xz and xy. The elastic dipole is minus the formation energy's slope in the strain, with the atoms' chemical potentials fixed. The relaxation volume is that energy's slope in the pressure, where 1 Å³ is 6.24 meV/GPa. It's the crystal's change of volume at a fixed number of sites. An atom's listed neighbours are only its nearest, and may leave out bonds that are over about a tenth longer. A charged defect's values depend on where its electrons go, and have the Fermi level tied to the valence band's top unless they name the conduction band. Where a strain splits either edge, dipoles and slopes take its mean, while the series takes the highest valence state and the lowest conduction one. Under biaxial strain the crystal is a film on the named plane with a free face, and under uniaxial stress a bar along the named direction with free sides, both by linear elasticity. The values hold only for the printed form and its copies under the host's symmetry. Any form on an unlike site or along an unlike bond wasn't strained, though it can lie close in energy and have slopes of the other sign.", "notes": ["By the search it can also take the charge -4, -3, -2, +4 and +5, at which it wasn't strained.", "All the methods share a supercell and k-point that needn't have the host's symmetry. Where an unpaired electron has nearly equal orbitals to choose from, that can pick one or turn the dipole."], "host_crystal": {"space_group": "Pca2_1", "a_b_c_Å": {"HSE06": [5.245, 5.034, 5.061], "DD-r²SCAN": [5.226, 5.017, 5.043], "r²SCAN": [5.246, 5.03, 5.059]}, "volume_per_atom_Å3": {"HSE06": 11.14, "DD-r²SCAN": 11.02, "r²SCAN": 11.12}, "bulk_modulus_GPa": {"HSE06": 222, "DD-r²SCAN": 235, "r²SCAN": 223}, "elastic_constants_in_HSE06_GPa": {"C11": 384, "C12": 146, "C13": 108, "C22": 425, "C23": 134, "C33": 416, "C44": 100, "C55": 93, "C66": 137}, "band_gap_eV": {"HSE06": 6.09, "DD-r²SCAN": 6.9, "r²SCAN": 4.94}, "gap_under_pressure_meV_per_GPa": {"HSE06": 8.8, "DD-r²SCAN": 11.3, "r²SCAN": 11.1}, "dipole_to_add_per_unit_charge_for_the_conduction_band_in_HSE06_eV": [-0.1, 2.9, 3.4, 0.0, 0.0, 0.0]}, "states": [{"charge": 1, "net_spin_μB": 1, "structure_in_HSE06": {"point_group_within_0.04_Å": "1", "in_words": "One Sr has 1 O at 2.26 Å, 5 O at 2.41 to 2.47 Å, 1 C at 2.49 Å and 1 O at 2.81 Å, and lies 0.25 Å from a site of Hf, which in the perfect crystal has 7 neighbours at a mean 2.15 Å. One C lies between the sites, with 2 O at 1.37 to 1.41 Å and 1 Hf at 2.19 Å. A site of O, which in the perfect crystal has 3 neighbours at a mean 2.10 Å, is empty, with 1 Sr at 1.88 Å and 2 Hf at 2.30 to 2.39 Å from its middle. The host's other largest moves are O by 0.41 Å and Hf by 0.33 Å. The largest moments, in μB, are 0.48 on C, 0.12 on O and 0.11 on O.", "nearest_atoms_Å": ["C -0.77 -0.88 -0.43", "Sr 0.06 1.24 0.59", "O -1.84 -0.03 -0.34", "O -1.23 -2.19 -0.62", "Hf 0.26 -1.33 -2.30", "O 1.40 2.48 1.92", "Hf 2.59 -1.43 0.59", "O 1.55 2.48 -0.82", "O -0.80 0.28 2.62", "O -1.41 2.76 1.88", "O -1.32 2.74 -0.82", "O 1.81 -0.27 2.19"]}, "Bader_charges_and_volumes_in_HSE06": "Sr +1.58 e and 14.5 Å³; C +0.49 e and 9.3 Å³; the perfect host's Hf +2.78 e and 9.7 Å³; the perfect host's O -1.39 e and 11.9 Å³", "elastic_dipole_eV": {"HSE06": [21.3, 16.6, 26.8, -0.7, -4.3, 2.1], "DD-r²SCAN": [22.0, 17.0, 27.2, -0.5, -4.3, 2.2], "r²SCAN": [21.3, 17.0, 26.6, -0.6, -4.0, 2.2]}, "relaxation_volume_Å3": {"HSE06": 15.8, "DD-r²SCAN": 15.3, "r²SCAN": 15.8}, "relaxation_volume_with_the_Fermi_level_at_the_conduction_band_Å3": {"HSE06": 17.2, "DD-r²SCAN": 17.1, "r²SCAN": 17.5}, "slopes_of_the_formation_energy": {"meV_per_%_of_biaxial_strain": {"(0 0 1)": {"HSE06": -223, "DD-r²SCAN": -227, "r²SCAN": -224}}, "meV_per_%_of_strain_under_uniaxial_stress": {"[1 0 0]": {"HSE06": -121, "DD-r²SCAN": -120, "r²SCAN": -115}}}}, {"charge": 0, "net_spin_μB": 0, "structure_in_HSE06": {"point_group_within_0.1_Å": "1", "in_words": "One Sr has 6 O at 2.27 to 2.52 Å, 1 C at 2.41 Å and 1 O at 2.85 Å, and lies 0.22 Å from a site of Hf, which in the perfect crystal has 7 neighbours at a mean 2.15 Å. One C lies between the sites, with 2 O at 1.48 to 1.50 Å and 2 Hf at 2.23 to 2.32 Å. A site of O, which in the perfect crystal has 3 neighbours at a mean 2.10 Å, is empty, with 1 Sr at 1.88 Å and 2 Hf at 2.29 to 2.34 Å from its middle. The host's other largest moves are O by 0.49 Å and O by 0.36 Å.", "nearest_atoms_Å": ["C -0.74 -0.89 -0.29", "Sr 0.02 1.24 0.53", "O -1.88 0.01 -0.58", "O -1.15 -2.25 -0.77", "Hf 0.17 -1.33 -2.28", "O 1.39 2.49 1.85", "Hf 2.58 -1.41 0.53", "Hf -2.82 -1.37 0.62", "O 1.55 2.49 -0.89", "O -0.77 0.34 2.64", "O -1.41 2.79 1.82", "O -1.32 2.77 -0.89", "O 1.82 -0.26 2.14"]}, "Bader_charges_and_volumes_in_HSE06": "Sr +1.57 e and 14.5 Å³; C -0.13 e and 10.7 Å³", "elastic_dipole_eV": {"HSE06": [13.6, 18.2, 26.9, -1.2, -2.2, 0.1], "DD-r²SCAN": [14.3, 19.3, 27.8, -1.2, -2.3, 0.3], "r²SCAN": [14.0, 19.1, 27.2, -1.1, -2.0, 0.3]}, "relaxation_volume_Å3": {"HSE06": 14.1, "DD-r²SCAN": 14.0, "r²SCAN": 14.5}, "slopes_of_the_formation_energy": {"meV_per_%_of_biaxial_strain": {"(0 0 1)": {"HSE06": -162, "DD-r²SCAN": -170, "r²SCAN": -169}}, "meV_per_%_of_strain_under_uniaxial_stress": {"[1 0 0]": {"HSE06": -38, "DD-r²SCAN": -36, "r²SCAN": -35}}}}, {"charge": -1, "net_spin_μB": 1, "structure_in_HSE06": {"point_group_within_0.04_Å": "1", "in_words": "One C has 1 O at 1.45 Å and 2 Hf at 2.15 to 2.16 Å, and lies 0.91 Å from a site of O, which in the perfect crystal has 3 neighbours at a mean 2.10 Å. One Sr has 6 O at 2.35 to 2.57 Å and 1 C at 2.61 Å, and lies 0.31 Å from a site of Hf, which in the perfect crystal has 7 neighbours at a mean 2.15 Å. The host's other largest moves are Hf by 0.55 Å and O by 0.31 Å. The largest moments, in μB, are 0.55 on C and 0.10 on O.", "nearest_atoms_Å": ["C -0.49 1.15 -0.37", "Sr 0.50 -1.14 0.38", "O -0.81 2.49 -0.82", "Hf -2.33 1.08 0.76", "Hf 0.41 1.31 -2.31", "O -0.87 -2.45 1.77", "O 2.55 -0.29 -0.43", "O 1.25 -0.33 2.54", "O -1.03 -2.50 -0.95", "O 1.84 -2.85 -0.92", "O 1.92 -2.79 1.76"]}, "Bader_charges_and_volumes_in_HSE06": "C -0.60 e and 12.3 Å³; Sr +1.59 e and 14.7 Å³", "elastic_dipole_eV": {"HSE06": [19.1, 21.9, 28.7, 2.2, -2.7, 2.9], "DD-r²SCAN": [20.5, 22.9, 29.6, 2.4, -3.0, 2.9], "r²SCAN": [19.6, 22.0, 28.6, 2.3, -2.7, 2.9]}, "relaxation_volume_Å3": {"HSE06": 16.8, "DD-r²SCAN": 16.6, "r²SCAN": 16.8}, "relaxation_volume_with_the_Fermi_level_at_the_conduction_band_Å3": {"HSE06": 15.4, "DD-r²SCAN": 14.8, "r²SCAN": 15.1}, "slopes_of_the_formation_energy": {"meV_per_%_of_biaxial_strain": {"(0 0 1)": {"HSE06": -243, "DD-r²SCAN": -257, "r²SCAN": -245}}, "meV_per_%_of_strain_under_uniaxial_stress": {"[1 0 0]": {"HSE06": -79, "DD-r²SCAN": -84, "r²SCAN": -80}}}}], "levels": [{"transition": "(+1/0)", "above_the_valence_band_eV": {"HSE06": 3.36, "DD-r²SCAN": 3.82, "r²SCAN": 2.57}, "growth_of_its_distance_from_the_valence_band_meV_per_GPa": {"HSE06": -11, "DD-r²SCAN": -8, "r²SCAN": -8}, "growth_of_its_distance_from_the_conduction_band_meV_per_GPa": {"HSE06": 20, "DD-r²SCAN": 19, "r²SCAN": 19}}, {"transition": "(0/-1)", "above_the_valence_band_eV": {"HSE06": 3.39, "DD-r²SCAN": 3.64, "r²SCAN": 2.44}, "growth_of_its_distance_from_the_valence_band_meV_per_GPa": {"HSE06": 17, "DD-r²SCAN": 16, "r²SCAN": 15}, "growth_of_its_distance_from_the_conduction_band_meV_per_GPa": {"HSE06": -8, "DD-r²SCAN": -5, "r²SCAN": -4}}], "agreement_of_the_methods": "Each of the defect's volumes and slopes has 3 methods. Of the 15 that aren't close to zero, they agree on every sign, and their range is a median 5% of the largest size. They agree on the order of the charges' volumes.", "series_in_HSE06": {"hydrostatic_pressure": {"volume_change_%": [-1.5, 0.0, 1.5], "pressure_GPa": [3.48, 0.0, -3.15], "band_gap_eV": [6.121, 6.085, 6.062], "charge_+1": {"change_in_formation_energy_meV": [324, 0, -329], "the_same_at_the_conduction_band_meV": [360, 0, -353], "mean_distance_from_Sr_to_its_6_nearest_O_Å": [2.398, 2.413, 2.429], "mean_distance_from_C_to_its_2_nearest_O_Å": [1.386, 1.387, 1.388]}, "charge_0": {"change_in_formation_energy_meV": [293, 0, -290], "mean_distance_from_Sr_to_its_6_nearest_O_Å": [2.416, 2.433, 2.452], "mean_distance_from_C_to_its_2_nearest_O_Å": [1.487, 1.489, 1.491]}, "charge_-1": {"change_in_formation_energy_meV": [353, 0, -342], "mean_distance_from_C_to_its_1_nearest_O_Å": [1.453, 1.454, 1.454], "mean_distance_from_Sr_to_its_6_nearest_O_Å": [2.432, 2.448, 2.463]}, "(+1/0)_above_the_valence_band_eV": [3.334, 3.365, 3.404], "(0/-1)_above_the_valence_band_eV": [3.451, 3.391, 3.339], "notes": ["At +1.5%, the two levels of the charge 0 are in reverse order, so it isn't stable at any Fermi level there."]}, "biaxial_strain_on_(0 0 1)": {"strain_%": [-2.0, -1.0, 0.0, 1.0, 2.0], "stress_GPa": [-10.51, -5.04, 0.0, 4.52, 8.34], "volume_change_per_unit_strain": 1.42, "band_gap_eV": [6.093, 6.098, 6.085, 6.081, 6.102], "rise_of_the_valence_top_beyond_its_mean_slope_meV": [17, -2, 0, -3, -18], "charge_+1": {"change_in_formation_energy_meV": [442, 217, 0, -226, -456], "the_same_at_the_conduction_band_meV": [449, 229, 0, -230, -439], "mean_distance_from_Sr_to_its_6_nearest_O_Å": [2.386, 2.399, 2.413, 2.428, 2.445], "mean_distance_from_C_to_its_2_nearest_O_Å": [1.382, 1.385, 1.387, 1.389, 1.39]}, "charge_0": {"change_in_formation_energy_meV": [293, 155, 0, -165, -329], "mean_distance_from_Sr_to_its_6_nearest_O_Å": [2.404, 2.418, 2.433, 2.449, 2.466], "mean_distance_from_C_to_its_2_nearest_O_Å": [1.479, 1.484, 1.489, 1.495, 1.5]}, "charge_-1": {"change_in_formation_energy_meV": [453, 243, 0, -240, -458], "mean_distance_from_C_to_its_1_nearest_O_Å": [1.45, 1.452, 1.454, 1.455, 1.455], "mean_distance_from_Sr_to_its_6_nearest_O_Å": [2.419, 2.433, 2.448, 2.464, 2.481]}, "(+1/0)_above_the_valence_band_eV": [3.216, 3.303, 3.365, 3.426, 3.492], "(0/-1)_above_the_valence_band_eV": [3.55, 3.479, 3.391, 3.316, 3.262], "notes": ["At +1% and +2%, the two levels of the charge 0 are in reverse order, so it isn't stable at any Fermi level there."]}, "uniaxial_stress_along_[1 0 0]": {"strain_%": [-1.0, 0.0, 1.0], "stress_GPa": [-3.36, 0.0, 3.11], "volume_change_per_unit_strain": 0.54, "band_gap_eV": [6.071, 6.085, 6.102], "charge_+1": {"change_in_formation_energy_meV": [117, 0, -120], "the_same_at_the_conduction_band_meV": [102, 0, -104], "mean_distance_from_Sr_to_its_6_nearest_O_Å": [2.408, 2.413, 2.419], "mean_distance_from_C_to_its_2_nearest_O_Å": [1.387, 1.387, 1.386]}, "charge_0": {"change_in_formation_energy_meV": [35, 0, -40], "mean_distance_from_Sr_to_its_6_nearest_O_Å": [2.427, 2.433, 2.44], "mean_distance_from_C_to_its_2_nearest_O_Å": [1.49, 1.489, 1.489]}, "charge_-1": {"change_in_formation_energy_meV": [80, 0, -78], "mean_distance_from_C_to_its_1_nearest_O_Å": [1.454, 1.454, 1.453], "mean_distance_from_Sr_to_its_6_nearest_O_Å": [2.444, 2.448, 2.452]}, "(+1/0)_above_the_valence_band_eV": [3.283, 3.365, 3.445], "(0/-1)_above_the_valence_band_eV": [3.436, 3.391, 3.353], "notes": ["At +1%, the two levels of the charge 0 are in reverse order, so it isn't stable at any Fermi level there."]}}, "run_times": ["HSE06 relaxation and search for lower states of the perfect supercell, in the DFT code (144 atoms): 43 s on one H200.", "HSE06 relaxation and search for lower states, in the DFT code, 3 runs (144 atoms): 43 to 45 s each on one H100.", "HSE06 relaxations and searches for lower states under strain of the perfect supercell, in the DFT code, 3 runs (144 atoms): 71 to 142 s each on one H200.", "HSE06 relaxations and searches for lower states under strain, in the DFT code, 3 runs (144 atoms): 252 to 350 s each on one H100.", "DD-r²SCAN relaxation and search for lower states of the perfect supercell, in the DFT code (144 atoms): 57 s on one H100.", "DD-r²SCAN relaxation and search for lower states, in the DFT code, 3 runs (144 atoms): 49 to 59 s each on one H100.", "r²SCAN relaxation and search for lower states of the perfect supercell, in the DFT code (144 atoms): 171 s on 16 vCPUs (AMD EPYC).", "r²SCAN relaxation and search for lower states, in the DFT code, 3 runs (144 atoms): 264 to 350 s each on 16 vCPUs (AMD EPYC 9755, Intel Xeon 6975P-C)."]}